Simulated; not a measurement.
{"material": "Pna2₁ MgGeN₂(010) on P-62m CaP(10-10)", "family": "junctions of semiconductors and insulators", "design": {"substrate": "CaP", "film": "MgGeN2", "fit": 1}, "method": "One abrupt interface between two stoichiometric slabs in vacuum, at 0 K, with the film strained to the substrate. Indices are on the axes of each space group's standard setting. Each crystal was relaxed beforehand in r²SCAN+rVV10 in VASP. The learned potential PET-MAD ranked its faces and endings, and with D3 chose the arrangement, and but for magnetic metals and some other magnets set the film's thinning and inner displacements and each slab's far face, which DFT holds as they are. r²SCAN+rVV10 in our DFT code (PAW, 480 eV, dipole correction) relaxed up to 6 Å on each side of the interface, and the same atoms of each slab alone, for up to three pairs of endings. The values are those of the pair with the highest work of separation less the cost of its two cuts, which is the potential's less what the bare slabs gain in DFT. Band edges are those of the unstrained bulk crystals in HSE06, plus any spin–orbit shift from r²SCAN in VASP, lined up by the atoms' potentials in each slab's middle, and followed to the interface along any field there.", "check_against_measurements": {"summary": "The valence offsets were compared with published measurements on 103 pairs, whatever face was measured, and the conduction offsets on 40, many of them derived from measured gaps. They were 0.91 and 0.93 eV off (root mean square). Half of the valence offsets were within 0.38 eV, but 19 missed by over 1 eV, and the worst by 3.9 eV. Sorted afterwards, those with a face that is said to be made neutral by a partly filled plane, or with a warning of a field, did no better than predicting no change, and those with a gap of over 6 eV were about 1.2 eV off. The work and the dipole are unchecked. About a fifth of the library was added after this comparison: most of its magnets, ordered alloys and semimetals, every crystal of over 24 atoms, and those with Pr, Nd or a noble gas.", "properties": {"valence offset": {"bar": "missed, with a mean error in a change of 0.92 eV, against a bar of 0.35 and 1.76 for predicting no change", "least_change_taken_as_resolved": "0.95 eV"}, "conduction offset": {"bar": "missed, with a mean error in a change of 0.70 eV, against a bar of 0.35 and 1.42 for predicting no change", "least_change_taken_as_resolved": "0.95 eV"}}}, "warnings": ["Nothing tests how far the two crystals would react in time, or whether this interface could be grown. Other faces, endings or oxygen contents can give very different values."], "substrate": {"formula": "CaP", "space_group": "P-62m", "lattice_lengths_A": [7.626, 7.626, 5.704], "face": "(10-10)", "cells_in_the_ending": 1, "outer_planes_before_relaxing": "CaP₂, Ca at 0.3 Å, Ca₂P₂ at 2.4 Å", "on_the_relaxed_bare_face": "each element's outermost atom lies at a depth of 0.0 Å for Ca and 0.0 Å for P", "hse06_gap_eV": 1.03, "r2scan_rvv10_gap_without_spin_orbit_coupling_eV": 0.59, "spin_orbit_coupling_included": false, "bare_ionisation_energy_eV": 3.34, "bare_electron_affinity_eV": 2.31}, "film": {"formula": "MgGeN2", "space_group": "Pna2_1", "lattice_lengths_A": [5.491, 6.593, 5.162], "face": "(010)", "cells_in_the_ending": 1, "outer_planes_before_relaxing": "MgGeN₂, MgGeN₂ at 1.8 Å", "on_the_relaxed_bare_face": "each element's outermost atom lies at a depth of 0.0 Å for N, 0.2 Å for Mg and 0.4 Å for Ge", "note": "The lattice lengths are the unstrained crystal's, and the bare levels the strained film's.", "hse06_gap_eV": 4.17, "r2scan_rvv10_gap_without_spin_orbit_coupling_eV": 3.33, "spin_orbit_coupling_included": true, "bare_ionisation_energy_eV": 6.54, "bare_electron_affinity_eV": 2.37}, "fit": "3 cells of MgGeN₂(010) on 2 of CaP(10-10), with [100] along [0001], in 87.0 Å² and 240 atoms; the film is strained by +3.9% and −1.5% in the plane and −0.9% along its normal", "values": {"valence_offset_eV": -1.75, "conduction_offset_eV": 1.39, "work_of_separation_J_per_m2": 1.63, "shortest_distance_across_A": 1.69, "interface_dipole_eV": 1.45, "alignment": "straddling (type I), with the lower conduction edge in CaP and the higher valence edge in CaP"}, "standard_errors": {"work_of_separation_J_per_m2": 0.11, "valence_offset_eV": 0.29, "conduction_offset_eV": 0.29, "interface_dipole_eV": 0.28, "shortest_distance_across_A": 0.34}, "definitions": {"valence_offset_eV": "The film's valence edge less the substrate's.", "conduction_offset_eV": "The film's conduction edge less the substrate's.", "work_of_separation_J_per_m2": "The energy to part the interface into two relaxed slabs, with the film still strained.", "shortest_distance_across_A": "The shortest distance between an atom of the substrate and one of the film.", "interface_dipole_eV": "How far joining raises the film's levels against the substrate's, from where a common vacuum level puts them.", "standard_errors": "Rough allowances for tied endings, a field in a slab, charge in r²SCAN's bands or a semimetal's gap on the k-mesh. They aren't statistical, and leave out the method's own error."}, "search": ["the learned potential PET-MAD, with D3's dispersion, relaxed 32 placings of 2 pairs of endings, and has a work of separation of 1.66 J/m² for this one", "CaP ends, before relaxing and in one cell of its face, in CaP₂, Ca at 0.3 Å, Ca₂P₂ at 2.4 Å", "MgGeN₂ ends, before relaxing and in one cell of its face, in MgGeN₂, MgGeN₂ at 1.8 Å"], "other_endings": ["in the same DFT with MgGeN₂ ending in another arrangement of the same planes, which ranks 0.06 J/m² behind: valence offset −2.33 eV, conduction offset +0.81 eV, dipole +0.88 eV and work of separation 1.41 J/m², with a bare ionisation energy of 6.55 eV for MgGeN₂ and N–Ca nearest across (its joined cell's furthest atom, of P, moved 1.36 Å; less sure, for a rearranged joined cell)", "another pair of endings ties with the first, in this ranking or in the potential's alone, so its values could have come first"], "bonding": "shortest distance across 1.69 Å (N–P, the film's atom first); contacts within 1.17 times their covalent radii and 0.7 Å of both atoms' shortest: N–P 1.1 per nm² at 1.69 Å, N–Ca 4.6 per nm² at 2.31–2.48 Å, Ge–P 1.1 per nm² at 2.43 Å, Mg–P 1.1 per nm² at 2.58 Å, Ge–Ca 3.4 per nm² at 2.85–2.99 Å, Mg–Ca 1.1 per nm² at 3.01 Å", "structure": {"cell_A": [[5.704, 0.0, 0.0], [0.0, 15.252, 0.0], [0.0, 0.0, 57.6]], "symbols": "Ca P P Ca Ca Ca P P Ca P P Ca Ca P P Ca Ca Ca P P Ca P P Ca Ca P P Ca Ca Ca P P Ca P P Ca Ca P P Ca Ca Ca P P Ca P P Ca Ca P P Ca Ca Ca P P Ca P P Ca Ca P P Ca Ca Ca P P Ca P P Ca Ca P P Ca Ca Ca P P Ca P P Ca Ca P P Ca Ca Ca P P Ca P P Ca N Mg Ge N N Ge Mg N N Mg Ge N N Ge Mg N N Mg Ge N N Ge Mg N N Mg Ge N N Ge Mg N N Mg Ge N N Ge Mg N N Mg Ge N N Ge Mg N N Mg Ge N N Ge Mg N N Mg Ge N N Ge Mg N N Mg Ge N N Ge Mg N N Mg Ge N N Ge Mg N N Mg Ge N N Ge Mg N N Mg Ge N N Ge Mg N N Mg Ge N N Ge Mg N N Mg Ge N N Ge Mg N N Mg Ge N N Ge Mg N N Mg Ge N N Ge Mg N N Mg Ge N N Ge Mg N N Mg Ge N N Ge Mg N", "substrate_atoms": 96, "positions_from_the_learned_potential_A": [[2.85, 5.47, 6.61], [4.59, 7.57, 6.65], [1.1, 7.57, 6.65], [0.0, 2.43, 6.89], [5.7, 6.14, 8.85], [2.85, 1.05, 8.78], [3.98, 3.79, 8.73], [1.73, 3.79, 8.73], [0.0, 2.62, 10.84], [4.56, 0.0, 10.99], [1.15, 0.0, 10.99], [2.85, 5.18, 11.15], [2.85, 1.36, 13.04], [4.56, 3.81, 13.19], [1.15, 3.81, 13.19], [0.0, 6.45, 13.36], [0.0, 2.35, 15.4], [2.85, 4.9, 15.4], [3.97, 7.63, 15.4], [1.73, 7.63, 15.4], [0.0, 6.45, 17.43], [4.56, 3.81, 17.6], [1.15, 3.81, 17.6], [2.85, 1.36, 17.76], [2.85, 5.18, 19.64], [4.56, 7.63, 19.8], [1.15, 7.63, 19.8], [0.0, 2.64, 19.97], [0.0, 6.16, 22.0], [2.85, 1.09, 22.0], [3.97, 3.81, 22.0], [1.73, 3.81, 22.0], [0.0, 2.64, 24.04], [4.56, 0.0, 24.2], [1.15, 0.0, 24.2], [2.85, 5.18, 24.36], [2.8, 1.38, 26.18], [4.52, 3.85, 26.41], [1.14, 3.82, 26.42], [0.06, 6.45, 26.57], [5.58, 2.3, 28.46], [2.87, 4.88, 28.65], [3.82, 0.05, 28.53], [1.56, 15.25, 28.5], [0.55, 6.57, 31.03], [4.5, 3.22, 31.42], [0.82, 3.75, 30.7], [2.44, 1.39, 30.73], [2.85, 13.09, 6.61], [4.59, 15.2, 6.65], [1.1, 15.19, 6.65], [0.0, 10.06, 6.89], [5.7, 13.77, 8.85], [2.85, 8.67, 8.78], [3.98, 11.41, 8.73], [1.73, 11.42, 8.73], [0.0, 10.25, 10.84], [4.56, 7.63, 10.99], [1.15, 7.63, 10.99], [2.85, 12.8, 11.15], [2.85, 8.99, 13.04], [4.56, 11.44, 13.19], [1.15, 11.44, 13.19], [0.0, 14.08, 13.36], [0.0, 9.98, 15.4], [2.85, 12.53, 15.4], [3.97, 15.25, 15.4], [1.73, 15.25, 15.4], [0.0, 14.08, 17.43], [4.56, 11.44, 17.6], [1.15, 11.44, 17.6], [2.85, 8.99, 17.76], [2.85, 12.8, 19.64], [4.56, 15.25, 19.8], [1.15, 15.25, 19.8], [0.0, 10.26, 19.97], [0.0, 13.79, 22.0], [2.85, 8.71, 22.0], [3.97, 11.44, 22.0], [1.73, 11.44, 22.0], [0.0, 10.26, 24.04], [4.56, 7.63, 24.2], [1.15, 7.63, 24.2], [2.85, 12.8, 24.36], [2.92, 8.95, 26.26], [4.56, 11.4, 26.42], [1.17, 11.42, 26.35], [5.64, 14.03, 26.52], [0.14, 9.96, 28.55], [2.79, 12.6, 28.53], [4.17, 7.54, 28.64], [1.88, 7.58, 28.67], [5.39, 14.19, 30.67], [4.66, 11.58, 30.66], [1.14, 11.69, 30.6], [3.19, 9.24, 30.67], [4.82, 1.65, 50.99], [0.99, 6.04, 50.83], [5.05, 3.31, 50.56], [1.0, 4.04, 50.7], [3.85, 4.03, 49.35], [2.04, 3.5, 49.25], [3.94, 6.09, 49.26], [1.97, 1.65, 49.13], [1.27, 4.2, 47.71], [4.99, 3.57, 47.58], [1.2, 6.05, 47.59], [5.07, 1.46, 47.49], [2.23, 1.46, 46.09], [4.05, 6.06, 45.98], [2.12, 3.57, 45.95], [4.1, 4.2, 45.85], [4.81, 1.67, 44.45], [1.1, 6.11, 44.36], [4.88, 3.52, 44.32], [1.01, 4.01, 44.22], [3.86, 4.01, 42.81], [2.03, 3.52, 42.71], [3.95, 6.11, 42.68], [1.95, 1.67, 42.59], [1.25, 4.2, 41.18], [4.97, 3.57, 41.08], [1.2, 6.05, 41.06], [5.08, 1.46, 40.95], [2.23, 1.46, 39.55], [4.05, 6.06, 39.44], [2.12, 3.57, 39.42], [4.1, 4.2, 39.32], [4.81, 1.67, 37.91], [1.1, 6.11, 37.82], [4.88, 3.52, 37.78], [0.99, 4.01, 37.69], [3.83, 4.04, 36.31], [2.03, 3.51, 36.21], [3.91, 6.12, 36.14], [2.01, 1.66, 36.07], [1.23, 4.2, 34.7], [4.94, 3.65, 34.59], [1.1, 6.03, 34.53], [5.16, 1.56, 34.48], [2.28, 1.53, 33.06], [3.99, 6.08, 32.69], [2.05, 3.62, 32.95], [4.05, 4.12, 32.76], [4.82, 6.73, 50.99], [0.99, 11.13, 50.83], [5.05, 8.4, 50.56], [1.0, 9.12, 50.7], [3.85, 9.11, 49.35], [2.04, 8.58, 49.25], [3.94, 11.18, 49.26], [1.97, 6.74, 49.13], [1.27, 9.28, 47.71], [4.99, 8.65, 47.58], [1.2, 11.13, 47.59], [5.07, 6.55, 47.49], [2.23, 6.55, 46.09], [4.05, 11.14, 45.98], [2.12, 8.65, 45.95], [4.1, 9.29, 45.85], [4.81, 6.75, 44.45], [1.1, 11.2, 44.36], [4.88, 8.6, 44.32], [1.01, 9.1, 44.22], [3.86, 9.1, 42.81], [2.03, 8.6, 42.71], [3.95, 11.2, 42.68], [1.95, 6.75, 42.59], [1.25, 9.29, 41.18], [4.97, 8.65, 41.08], [1.2, 11.14, 41.06], [5.08, 6.55, 40.95], [2.23, 6.55, 39.55], [4.05, 11.14, 39.44], [2.12, 8.65, 39.42], [4.1, 9.29, 39.32], [4.81, 6.75, 37.91], [1.1, 11.2, 37.82], [4.88, 8.6, 37.78], [0.99, 9.1, 37.73], [3.86, 9.1, 36.27], [2.02, 8.62, 36.26], [3.98, 11.24, 36.09], [1.93, 6.77, 36.03], [1.22, 9.31, 34.75], [5.01, 8.6, 34.53], [1.29, 11.16, 34.55], [4.98, 6.47, 34.38], [2.08, 6.48, 32.97], [4.12, 11.0, 32.95], [2.35, 8.42, 33.43], [4.05, 9.17, 32.81], [4.82, 11.81, 50.99], [0.99, 0.96, 50.83], [5.05, 13.48, 50.56], [1.0, 14.21, 50.7], [3.85, 14.2, 49.35], [2.04, 13.67, 49.25], [3.94, 1.01, 49.26], [1.97, 11.82, 49.13], [1.27, 14.36, 47.71], [4.99, 13.74, 47.58], [1.2, 0.96, 47.59], [5.07, 11.63, 47.49], [2.23, 11.63, 46.09], [4.05, 0.97, 45.98], [2.12, 13.73, 45.95], [4.1, 14.37, 45.85], [4.81, 11.84, 44.45], [1.1, 1.03, 44.36], [4.88, 13.69, 44.32], [1.01, 14.18, 44.22], [3.86, 14.18, 42.81], [2.03, 13.69, 42.71], [3.95, 1.03, 42.68], [1.95, 11.84, 42.59], [1.25, 14.37, 41.18], [4.97, 13.73, 41.08], [1.2, 0.97, 41.06], [5.08, 11.63, 40.95], [2.23, 11.63, 39.55], [4.05, 0.97, 39.44], [2.12, 13.73, 39.42], [4.1, 14.37, 39.32], [4.81, 11.84, 37.91], [1.1, 1.03, 37.82], [4.88, 13.69, 37.78], [1.0, 14.2, 37.67], [3.89, 14.16, 36.24], [2.05, 13.68, 36.18], [3.98, 1.01, 36.16], [1.97, 11.84, 36.12], [1.33, 14.39, 34.59], [5.05, 13.75, 34.43], [1.26, 0.99, 34.53], [5.22, 11.66, 34.32], [2.51, 11.73, 33.33], [4.14, 1.09, 33.02], [2.42, 13.67, 32.96], [4.23, 14.58, 32.62]], "relaxed_positions_A": [[2.85, 5.47, 6.61], [4.59, 7.57, 6.65], [1.1, 7.57, 6.65], [0.0, 2.43, 6.89], [5.7, 6.14, 8.85], [2.85, 1.05, 8.78], [3.98, 3.79, 8.73], [1.73, 3.79, 8.73], [0.0, 2.62, 10.84], [4.56, 0.0, 10.99], [1.15, 0.0, 10.99], [2.85, 5.18, 11.15], [2.85, 1.36, 13.04], [4.56, 3.81, 13.19], [1.15, 3.81, 13.19], [0.0, 6.45, 13.36], [0.0, 2.35, 15.4], [2.85, 4.9, 15.4], [3.97, 7.63, 15.4], [1.73, 7.63, 15.4], [0.0, 6.45, 17.43], [4.56, 3.81, 17.6], [1.15, 3.81, 17.6], [2.85, 1.36, 17.76], [2.85, 5.18, 19.64], [4.56, 7.63, 19.8], [1.15, 7.63, 19.8], [0.0, 2.64, 19.97], [0.0, 6.16, 22.0], [2.85, 1.09, 22.0], [3.97, 3.81, 22.0], [1.73, 3.81, 22.0], [0.0, 2.64, 24.04], [4.56, 0.0, 24.2], [1.15, 0.0, 24.2], [2.85, 5.18, 24.36], [2.79, 1.4, 26.19], [4.53, 3.87, 26.42], [1.14, 3.84, 26.42], [0.06, 6.48, 26.6], [5.57, 2.34, 28.5], [2.88, 4.93, 28.7], [3.81, 0.08, 28.53], [1.57, 15.28, 28.51], [0.51, 6.65, 31.05], [4.52, 3.2, 31.43], [0.84, 3.79, 30.71], [2.47, 1.43, 30.74], [2.85, 13.09, 6.61], [4.59, 15.2, 6.65], [1.1, 15.19, 6.65], [0.0, 10.06, 6.89], [5.7, 13.77, 8.85], [2.85, 8.67, 8.78], [3.98, 11.41, 8.73], [1.73, 11.42, 8.73], [0.0, 10.25, 10.84], [4.56, 7.63, 10.99], [1.15, 7.63, 10.99], [2.85, 12.8, 11.15], [2.85, 8.99, 13.04], [4.56, 11.44, 13.19], [1.15, 11.44, 13.19], [0.0, 14.08, 13.36], [0.0, 9.98, 15.4], [2.85, 12.53, 15.4], [3.97, 15.25, 15.4], [1.73, 15.25, 15.4], [0.0, 14.08, 17.43], [4.56, 11.44, 17.6], [1.15, 11.44, 17.6], [2.85, 8.99, 17.76], [2.85, 12.8, 19.64], [4.56, 15.25, 19.8], [1.15, 15.25, 19.8], [0.0, 10.26, 19.97], [0.0, 13.79, 22.0], [2.85, 8.71, 22.0], [3.97, 11.44, 22.0], [1.73, 11.44, 22.0], [0.0, 10.26, 24.04], [4.56, 7.63, 24.2], [1.15, 7.63, 24.2], [2.85, 12.8, 24.36], [2.91, 8.98, 26.25], [4.57, 11.43, 26.41], [1.17, 11.44, 26.33], [5.65, 14.05, 26.55], [0.13, 10.01, 28.56], [2.8, 12.62, 28.55], [4.14, 7.59, 28.62], [1.88, 7.63, 28.68], [5.39, 14.21, 30.67], [4.65, 11.61, 30.68], [1.14, 11.72, 30.57], [3.17, 9.29, 30.69], [4.83, 1.62, 51.01], [0.99, 6.02, 50.86], [5.05, 3.29, 50.59], [1.01, 4.02, 50.73], [3.86, 4.01, 49.38], [2.05, 3.48, 49.28], [3.95, 6.07, 49.29], [1.97, 1.63, 49.16], [1.28, 4.17, 47.74], [5.0, 3.55, 47.6], [1.21, 6.03, 47.61], [5.08, 1.44, 47.51], [2.23, 1.44, 46.11], [4.06, 6.03, 46.01], [2.13, 3.54, 45.98], [4.11, 4.18, 45.88], [4.81, 1.65, 44.47], [1.1, 6.09, 44.38], [4.89, 3.5, 44.35], [1.01, 3.99, 44.25], [3.87, 3.99, 42.84], [2.04, 3.5, 42.74], [3.96, 6.09, 42.71], [1.96, 1.65, 42.62], [1.26, 4.18, 41.21], [4.98, 3.54, 41.11], [1.2, 6.03, 41.08], [5.09, 1.44, 40.97], [2.23, 1.44, 39.58], [4.06, 6.03, 39.47], [2.13, 3.54, 39.44], [4.11, 4.18, 39.34], [4.81, 1.65, 37.94], [1.1, 6.09, 37.85], [4.89, 3.5, 37.81], [1.0, 3.99, 37.72], [3.84, 4.02, 36.33], [2.04, 3.49, 36.23], [3.91, 6.1, 36.16], [2.01, 1.64, 36.09], [1.23, 4.19, 34.72], [4.95, 3.64, 34.61], [1.1, 6.02, 34.54], [5.16, 1.54, 34.5], [2.27, 1.51, 33.07], [3.97, 6.04, 32.69], [2.05, 3.6, 32.98], [4.05, 4.08, 32.79], [4.83, 6.71, 51.01], [0.99, 11.11, 50.86], [5.05, 8.37, 50.59], [1.01, 9.1, 50.73], [3.86, 9.09, 49.38], [2.05, 8.56, 49.28], [3.95, 11.15, 49.29], [1.97, 6.72, 49.16], [1.28, 9.26, 47.74], [5.0, 8.63, 47.6], [1.21, 11.11, 47.61], [5.08, 6.52, 47.51], [2.23, 6.53, 46.11], [4.06, 11.12, 46.01], [2.13, 8.63, 45.98], [4.11, 9.27, 45.88], [4.81, 6.73, 44.47], [1.1, 11.18, 44.38], [4.89, 8.58, 44.35], [1.01, 9.08, 44.25], [3.87, 9.08, 42.84], [2.04, 8.58, 42.74], [3.96, 11.18, 42.71], [1.96, 6.73, 42.62], [1.26, 9.27, 41.21], [4.98, 8.63, 41.11], [1.2, 11.12, 41.08], [5.09, 6.53, 40.97], [2.23, 6.53, 39.58], [4.06, 11.12, 39.47], [2.13, 8.63, 39.44], [4.11, 9.27, 39.34], [4.81, 6.73, 37.94], [1.1, 11.18, 37.85], [4.89, 8.58, 37.81], [1.0, 9.08, 37.76], [3.87, 9.07, 36.3], [2.03, 8.59, 36.29], [3.99, 11.22, 36.1], [1.93, 6.74, 36.05], [1.23, 9.28, 34.78], [5.03, 8.56, 34.55], [1.31, 11.13, 34.57], [4.97, 6.44, 34.39], [2.07, 6.48, 32.98], [4.15, 10.96, 32.97], [2.39, 8.42, 33.46], [4.1, 9.13, 32.82], [4.83, 11.79, 51.01], [0.99, 0.94, 50.86], [5.05, 13.46, 50.59], [1.01, 14.19, 50.73], [3.86, 14.18, 49.38], [2.05, 13.65, 49.28], [3.95, 0.99, 49.29], [1.97, 11.8, 49.16], [1.28, 14.34, 47.74], [5.0, 13.72, 47.6], [1.21, 0.94, 47.61], [5.08, 11.61, 47.51], [2.23, 11.61, 46.11], [4.06, 0.95, 46.01], [2.13, 13.71, 45.98], [4.11, 14.35, 45.88], [4.81, 11.81, 44.47], [1.1, 1.01, 44.38], [4.89, 13.66, 44.35], [1.01, 14.16, 44.25], [3.87, 14.16, 42.84], [2.04, 13.66, 42.74], [3.96, 1.01, 42.71], [1.96, 11.81, 42.62], [1.26, 14.35, 41.21], [4.98, 13.71, 41.11], [1.2, 0.95, 41.08], [5.09, 11.61, 40.97], [2.23, 11.61, 39.58], [4.06, 0.95, 39.47], [2.13, 13.71, 39.44], [4.11, 14.35, 39.34], [4.81, 11.81, 37.94], [1.1, 1.01, 37.85], [4.89, 13.66, 37.81], [1.01, 14.18, 37.69], [3.9, 14.14, 36.26], [2.05, 13.66, 36.2], [3.98, 0.99, 36.19], [1.98, 11.82, 36.16], [1.33, 14.36, 34.61], [5.05, 13.72, 34.43], [1.26, 0.96, 34.54], [5.23, 11.64, 34.35], [2.52, 11.67, 33.34], [4.13, 1.05, 33.06], [2.42, 13.61, 32.96], [4.24, 14.55, 32.64]], "largest_force_eV_per_A": 0.039}, "run_times": ["structure search with the learned potential PET-MAD and D3 (240 atoms): 469 s on 16 vCPUs (AMD EPYC).", "r²SCAN+rVV10 potentials and edges of a bulk crystal in our DFT code, 2 runs (12 to 16 atoms): 6 to 9 s each on 16 vCPUs (AMD EPYC).", "HSE06 band edges of a bulk crystal in our DFT code, 2 runs (12 to 16 atoms): 13 to 14 s each on 16 vCPUs (AMD EPYC).", "r²SCAN+rVV10 relaxation of a slab in our DFT code, 5 runs (96 to 240 atoms): 304 to 3,320 s each on 16 vCPUs (Intel Xeon).", "r²SCAN+rVV10 single point of a slab in our DFT code, 5 runs (96 to 240 atoms): 135 to 629 s each on 16 vCPUs (Intel Xeon)."]}